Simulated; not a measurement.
{"series": "Pairs of Ge on a site of Si with a defect on a site of C in 4H-SiC, at the charge 0", "what_changes": "the partner", "about": "These values are gathered from the members' own records, and the series may have further members that aren't given here. A pair of members is compared in the methods that have both. The methods disagree on it if two put it in opposite orders, each by more than any stated margin, and it's otherwise too close to tell if one is within that margin. Signs are counted likewise. A percentage is null where the mean size is within the margin. Agreement between methods doesn't show that they're right.", "quantities": [{"quantity": "the relaxation volume, in Å³", "methods_and_checks": ["Plane-wave PAW DFT, from supercells' stresses, with each method on its own lattice. Against measurements, and as a share of their mean size, HSE06 missed the volumes of 12 dopants in Si, Ge, GaAs and diamond by 20% on average, the pressure shifts of 16 levels in Si, Ge, GaAs and InP by 19%, and the traceless dipoles of 6 defects in Si and diamond by 26%, with every clear sign right. Most of those levels' shifts are largely the band's own. No other host was checked, and so no oxide or nitride."], "members": [{"member": "B on a site of C", "HSE06": 7.5, "DD-r²SCAN": 7.5, "r²SCAN": 7.6}, {"member": "F on a site of C", "HSE06": 8.4, "DD-r²SCAN": 8.5, "r²SCAN": 8.8}, {"member": "O on a site of C", "HSE06": 5.0, "DD-r²SCAN": 5.1, "r²SCAN": 5.3}, {"member": "a vacancy of C", "HSE06": 0.4, "DD-r²SCAN": 0.6, "r²SCAN": 0.8}], "agreement": {"margin": 0.7, "all methods": {"on_each_member's_sign": {"agree": 3, "disagree": 0, "too_close_to_tell": 1}, "on_each_pair's_order": {"agree": 6, "disagree": 0}}, "DD-r²SCAN against HSE06": {"on_each_member's_sign": {"agree": 3, "disagree": 0, "too_close_to_tell": 1}, "on_each_pair's_order": {"agree": 6, "disagree": 0}, "mean_difference": 0.1, "mean_absolute_difference_as_percent_of_the_mean_size": 1.9, "mean_absolute_difference_in_changes_between_members_as_percent_of_their_mean_size": 2.3}, "r²SCAN against HSE06": {"on_each_member's_sign": {"agree": 3, "disagree": 0, "too_close_to_tell": 1}, "on_each_pair's_order": {"agree": 6, "disagree": 0}, "mean_difference": 0.3, "mean_absolute_difference_as_percent_of_the_mean_size": 5.6, "mean_absolute_difference_in_changes_between_members_as_percent_of_their_mean_size": 3.8}}}]}